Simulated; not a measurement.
{"reaction": "Ir(acac) + H2 → IrH2(acac)", "what": "Oxidative addition in the gas: the metal inserts into the H–H bond of H2.", "abbreviations": {"acac": "acetylacetonate, C5H7O2"}, "about": "One reaction of two uncharged molecules in the gas. The first is a precursor for atomic layer or chemical vapour deposition, a fragment of one or the product of its earlier exchanges, and the other a co-reactant, etchant, by-product or radical that it may meet. Such reactions run where doses overlap, and are only analogues of those on a surface. The reaction was listed by rule, so the same pair may react faster in another way, and its molecules may never have been made. Each is taken as a monomer, though some, such as BH3 and many of Al's, dimerise. Formulas show which atoms are joined, and no multiple bonds.", "method": {"program": "PySCF 2.15.1, in Gaussian basis sets with density fitting. Elements beyond Kr have scalar-relativistic core potentials, and lighter ones no relativity.", "search": "The learned potential OrbMol-v2 searched each molecule's shapes, conformers and spins. It sought the path from random guesses with the bonds half made, and by drawing the free molecules together, and followed each saddle down on both sides. Isomers of one complex are taken to interconvert freely.", "structures": "The lowest few forms of each molecule and the lowest path's saddles were relaxed in ωB97X-D3(BJ), in def2-TZVP with def2-SVP on C and H. So were that path's intermediates, and the reactants' complex and the deepest one where the potential binds them by over 34 kJ/mol, in one whole spin. That functional also gave the harmonic vibrations (by finite differences), the dipoles, the Mayer bond orders and the Hirshfeld charges, whose free atoms are spherical, spin-restricted Hartree–Fock ones.", "energies": "Single points on those structures in def2-TZVPD, with no counterpoise correction. ωB97M-V is the main method, and each molecule has the spin that is lowest in it. Open shells are unrestricted, and so is a singlet saddle, pair's complex or molecule with a partly filled d shell, where ωB97X-D3(BJ) finds that lower. Those states were tested for stability only in that functional, from which the others start. The d⁰ molecules of Cr, Ru and Os were tested too, unless a doubt says otherwise, but are taken as open shells only where all four functionals prefer that by 8 kJ/mol or more, since exact exchange favours it. Other singlet molecules are restricted and untested. r²SCAN has no exact exchange, and usually puts barriers too low. Spin–orbit coupling is left out, but for the levels of free O, OH and halogen atoms, which are from separate first-order PBE0 runs in our DFT code.", "CCSD(T)": "On restricted Hartree–Fock orbitals with a frozen core, in def2-TZVPP, plus MP2's change on going to def2-QZVPP. It isn't extrapolated to a complete basis. Transition metals' outer s and p shells, and the d shells of Ga to Br and In to I, are correlated in these valence bases with no counterpoise correction, which overbinds their saddles and complexes (by up to 26 kJ/mol, or 39%, in a few tests in MP2).", "thermal_terms": "Ideal gases at 1 bar, of rigid rotors with unscaled harmonic vibrations, each in one conformer. The entropy of modes under about 100 cm⁻¹ is damped by Grimme's formula. All the methods share these terms.", "rates": "Transition-state theory from the free reactants over each saddle, with Eckart's tunnelling. That is in series with their meeting, as hard spheres 5 Å across, and with the products' parting, by detailed balance with such a meeting (or for a single product, with its falling apart at kT/h). They're forward rates, in the limit of high pressure, with any complex in a steady state. An error of 10 kJ/mol changes one eightfold at 300 °C. The shared entropies' error can be tenfold too, and isn't in the spread."}, "known_errors": ["Against measurements on small molecules, ωB97M-V missed three of our five marks. Its reaction enthalpies are off by 7 kJ/mol on average (8%) in 27 cases with no transition metal, which passed, and by 20 (24%) in 14 with one, which missed. Its 16 rates of abstraction are off threefold on average, which passed. Its 12 other rates are off twentyfold, and their changes between like cases by 106%, which missed. The worst are its only two of transition metals: Ti(NMe2)4 with NH3 is ten million times too slow, for no known reason, and Fe(CO)4 with H2, which changes spin, 20,000 times too fast. Its 20 activation energies are off by 7 kJ/mol (42%), which missed. In that order CCSD(T), which lacks that Ti case, is off by 6%, 16%, elevenfold, eightfold and 21%. Four more cases have no calculated rate. Nearly all the rates are of silanes and germanes, and none is of Mo, W, Ru, Rh or Ir, nor of an exchange between centres, a silylation, an addition to an oxo or a transfer of O.", "In 47 random cases with a rate, most of them small, a separate search from other random starts gave one over ten times higher in 1 (2%), by 300,000 times, and over ten times lower in 2.", "DFT refines only the potential's lowest saddle for a stage, unless that fails. "], "molecules": {"Ir(acac)": {"spin": "singlet", "charges_e": ["Ir +0.05"], "dipole_D": 2.35, "symmetry_number": 2}, "H2": {"spin": "singlet", "reacting_bonds": ["H–H 0.76 Å, order 1.00"], "dipole_D": 0.0, "symmetry_number": 2}, "IrH2(acac)": {"spin": "singlet", "reacting_bonds": ["Ir–H 1.56 Å, order 0.90"], "charges_e": ["Ir +0.14"], "dipole_D": 3.48, "symmetry_number": 1}}, "the_parted_bond_in_the_product": "H–H 1.58 Å, order 0.08", "reaction_enthalpy_at_298_K_kJ_mol": {"ωB97M-V": -193.3, "PW6B95-D3(BJ)": -179.4, "PBE0-D3(BJ)": -194.0, "r²SCAN-D4": -195.7, "CCSD(T)": -195.9, "range": "16.5 kJ/mol, 9% of their mean size", "signs": "agree"}, "of_which_zero_point_kJ_mol": 15.9, "reaction_entropy_at_298_K_J_mol_K": -107.1, "ωB97M-V_reaction_free_energy_at_1_bar_kJ_mol": {"100 °C": -153.2, "200 °C": -142.1, "300 °C": -130.9, "400 °C": -119.7}, "paths": [{"whole_spin": "singlet", "tries": 72, "path": "The lowest found. A lower one may exist.", "stages": [{"no_barrier": "On the potential the free reactants can fall together into the product with no barrier. ωB97X-D3(BJ) single points at 25 places on that approach, from +4 to -203 kJ/mol over those molecules in their lowest spins, show none over 4 kJ/mol, though one between two of them wouldn't show, and that functional and basis tend to bind more than ωB97M-V does."}]}], "rates": {"no_saddle": "The methods enter only by the reaction's free energy, so their agreement says nothing of the rate's error.", "°C": [100, 200, 300, 400], "log10_rate_constant_cm3_per_molecule_and_s": {"hard spheres": [-8.8, -8.8, -8.7, -8.7]}, "ωB97M-V_log10_chance_per_collision": [0.0, 0.0, 0.0, 0.0], "ωB97M-V_limited_at_300_°C_by": "the reactants' meeting, so this is only a ceiling, and the need to line up can make the real rate far lower"}, "doubts": ["A single product has to lose its energy in collisions, so at a reactor's low pressure the rate can be far lower, or the product may fall apart in another way."], "run_times": ["search over shapes, conformers and spins, with the learned potential OrbMol-v2, 3 runs (2 to 17 atoms): 12 to 84 s each on 4 vCPUs (AMD EPYC, Intel Xeon).", "ωB97X-D3(BJ) relaxations and vibrations, and single points in four functionals, in PySCF, 2 runs (15 to 17 atoms): 2,078 to 2,132 s each on 8 vCPUs (AMD EPYC).", "ωB97X-D3(BJ) relaxations and vibrations, and single points in four functionals, in PySCF (2 atoms): 8 s on 4 vCPUs (AMD EPYC).", "search for a reaction's path, with the learned potential OrbMol-v2 (17 atoms): 286 s on 16 vCPUs (AMD EPYC).", "ωB97X-D3(BJ) single points along a path, in PySCF (17 atoms): 719 s on 8 vCPUs (AMD EPYC).", "CCSD(T) in a triple-zeta basis, and MP2 in that and a quadruple-zeta one, in PySCF, 2 runs (15 to 17 atoms): 4,053 to 4,412 s each on 32 vCPUs (AMD EPYC, Intel Xeon).", "CCSD(T) in a triple-zeta basis, and MP2 in that and a quadruple-zeta one, in PySCF (2 atoms): 4 s on 4 vCPUs (AMD EPYC)."]}